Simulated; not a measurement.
{"material": "Pm-3m ScF₃(100) on I-42m Cu₂CdSnS₄(001)", "family": "junctions of semiconductors and insulators", "design": {"substrate": "Cu2CdSnS4", "film": "ScF3", "fit": 1}, "method": "One abrupt interface between two stoichiometric slabs in vacuum, at 0 K, with the film strained to the substrate. Indices are on the axes of each space group's standard setting. Each crystal was relaxed beforehand in r²SCAN+rVV10 in VASP. The learned potential PET-MAD ranked its faces and endings, and with D3 chose the arrangement, and but for magnetic metals and some other magnets set the film's thinning and inner displacements and each slab's far face, which DFT holds as they are. r²SCAN+rVV10 in our DFT code (PAW, 480 eV, dipole correction) relaxed up to 6 Å on each side of the interface, and the same atoms of each slab alone, for up to three pairs of endings. The values are those of the pair with the highest work of separation less the cost of its two cuts, which is the potential's less what the bare slabs gain in DFT. Band edges are those of the unstrained bulk crystals in HSE06, plus any spin–orbit shift from r²SCAN in VASP, lined up by the atoms' potentials in each slab's middle, and followed to the interface along any field there.", "check_against_measurements": {"summary": "The valence offsets were compared with published measurements on 103 pairs, whatever face was measured, and the conduction offsets on 40, many of them derived from measured gaps. They were 0.91 and 0.93 eV off (root mean square). Half of the valence offsets were within 0.38 eV, but 19 missed by over 1 eV, and the worst by 3.9 eV. Sorted afterwards, those with a face that is said to be made neutral by a partly filled plane, or with a warning of a field, did no better than predicting no change, and those with a gap of over 6 eV were about 1.2 eV off. The work and the dipole are unchecked. About a fifth of the library was added after this comparison: most of its magnets, ordered alloys and semimetals, every crystal of over 24 atoms, and those with Pr, Nd or a noble gas.", "properties": {"valence offset": {"bar": "missed, with a mean error in a change of 0.92 eV, against a bar of 0.35 and 1.76 for predicting no change", "least_change_taken_as_resolved": "0.95 eV"}, "conduction offset": {"bar": "missed, with a mean error in a change of 0.70 eV, against a bar of 0.35 and 1.42 for predicting no change", "least_change_taken_as_resolved": "0.95 eV"}}}, "warnings": ["Nothing tests how far the two crystals would react in time, or whether this interface could be grown. Other faces, endings or oxygen contents can give very different values."], "caution": "Some of these results are doubtful; see the notes after them.", "substrate": {"formula": "Cu2CdSnS4", "space_group": "I-42m", "lattice_lengths_A": [5.559, 5.559, 10.857], "face": "(001)", "cells_in_the_ending": 1, "outer_planes_before_relaxing": "Cu, S₂ at 1.2 Å, CdSn at 2.7 Å (the cut goes through a plane of Cu₂, and leaves it partly filled, with Cu)", "on_the_relaxed_bare_face": "each element's outermost atom lies at a depth of 0.0 Å for Cu, 0.1 Å for S, 1.6 Å for Cd and 1.6 Å for Sn", "hse06_gap_eV": 1.07, "r2scan_rvv10_gap_without_spin_orbit_coupling_eV": 0.29, "spin_orbit_coupling_included": true, "bare_ionisation_energy_eV": 5.59, "bare_electron_affinity_eV": 4.52}, "film": {"formula": "ScF3", "space_group": "Pm-3m", "lattice_lengths_A": [4.032, 4.032, 4.032], "face": "(100)", "cells_in_the_ending": 2, "outer_planes_before_relaxing": "F, Sc₂F₄ at 2.0 Å", "on_the_relaxed_bare_face": "each element's outermost atom lies at a depth of 0.0 Å for F and 1.8 Å for Sc", "note": "The lattice lengths are the unstrained crystal's, and the bare levels the strained film's.", "hse06_gap_eV": 8.79, "r2scan_rvv10_gap_without_spin_orbit_coupling_eV": 6.98, "spin_orbit_coupling_included": false, "bare_ionisation_energy_eV": 12.17, "bare_electron_affinity_eV": 3.38}, "fit": "2 cells of ScF₃(100) on 1 of Cu₂CdSnS₄(001), with [01-1] along [100], in 30.9 Å² and 80 atoms; the film is strained by −2.5% and −2.5% in the plane and +0.5% along its normal", "values": {"valence_offset_eV": -6.54, "conduction_offset_eV": 1.18, "work_of_separation_J_per_m2": 0.35, "shortest_distance_across_A": 2.27, "interface_dipole_eV": 0.03, "alignment": "straddling (type I), with the lower conduction edge in Cu₂CdSnS₄ and the higher valence edge in Cu₂CdSnS₄"}, "standard_errors": {}, "definitions": {"valence_offset_eV": "The film's valence edge less the substrate's.", "conduction_offset_eV": "The film's conduction edge less the substrate's.", "work_of_separation_J_per_m2": "The energy to part the interface into two relaxed slabs, with the film still strained.", "shortest_distance_across_A": "The shortest distance between an atom of the substrate and one of the film.", "interface_dipole_eV": "How far joining raises the film's levels against the substrate's, from where a common vacuum level puts them."}, "search": ["the learned potential PET-MAD, with D3's dispersion, relaxed 32 placings, and has a work of separation of 0.45 J/m² for this one", "Cu₂CdSnS₄ ends, before relaxing and in one cell of its face, in Cu, S₂ at 1.2 Å, CdSn at 2.7 Å (the cut goes through a plane of Cu₂, and leaves it partly filled, with Cu)", "ScF₃(100) is made neutral by a partly filled outer plane, and ends, before relaxing and in 2 cells of its face, in F, Sc₂F₄ at 2.0 Å"], "other_endings": [], "bonding": "shortest distance across 2.27 Å (F–Cu, the film's atom first); contacts within 1.17 times their covalent radii and 0.7 Å of both atoms' shortest: none", "structure": {"cell_A": [[5.559, 0.0, 0.0], [0.0, 5.559, 0.0], [0.0, 0.0, 60.48]], "symbols": "Cu S S Cd Sn S S Cu Cu S S Cd Sn S S Cu Cu S S Cd Sn S S Cu Cu S S Cd Sn S S Cu Cu S S Cd Sn S S Cu F Sc F F Sc F F F F Sc F F Sc F F F F Sc F F Sc F F F F Sc F F Sc F F F F Sc F F Sc F F F", "substrate_atoms": 40, "positions_from_the_learned_potential_A": [[0.0, 2.79, 6.99], [4.01, 1.35, 7.07], [1.57, 4.21, 7.07], [0.0, 5.56, 8.57], [2.78, 2.78, 8.6], [1.44, 1.43, 10.13], [4.13, 4.12, 10.13], [2.78, 5.55, 11.3], [0.0, 2.77, 11.3], [1.34, 4.22, 12.5], [4.22, 1.34, 12.5], [2.78, 2.78, 14.02], [5.56, 5.56, 14.02], [4.22, 4.22, 15.54], [1.34, 1.34, 15.54], [5.56, 2.78, 16.73], [2.78, 5.56, 16.73], [4.12, 1.44, 17.93], [1.44, 4.12, 17.93], [5.56, 5.56, 19.45], [2.78, 2.78, 19.45], [1.44, 1.44, 20.97], [4.12, 4.12, 20.97], [2.78, 5.56, 22.16], [5.56, 2.78, 22.16], [1.34, 4.22, 23.36], [4.22, 1.34, 23.36], [2.78, 2.78, 24.88], [5.56, 5.56, 24.88], [4.22, 4.22, 26.4], [1.34, 1.34, 26.4], [5.56, 2.78, 27.6], [2.77, 5.55, 27.61], [4.14, 1.43, 28.76], [1.41, 4.13, 28.77], [5.54, 5.54, 30.38], [2.77, 2.77, 30.27], [1.57, 1.36, 31.79], [3.94, 4.2, 31.83], [5.44, 2.68, 32.01], [2.11, 4.13, 53.49], [2.02, 4.03, 51.67], [3.17, 0.16, 51.47], [0.32, 5.17, 51.6], [4.81, 1.24, 51.34], [0.86, 2.34, 51.65], [3.7, 2.85, 51.57], [2.01, 4.0, 49.46], [4.87, 1.26, 49.42], [2.04, 4.02, 47.43], [3.43, 5.4, 47.43], [0.65, 5.4, 47.43], [4.82, 1.24, 47.43], [0.65, 2.63, 47.43], [3.43, 2.63, 47.43], [2.04, 4.02, 45.4], [4.82, 1.24, 45.4], [2.04, 4.02, 43.38], [3.43, 5.4, 43.38], [0.65, 5.4, 43.38], [4.82, 1.24, 43.38], [0.65, 2.63, 43.38], [3.43, 2.63, 43.38], [2.04, 4.02, 41.35], [4.82, 1.24, 41.35], [2.04, 4.02, 39.33], [3.43, 5.4, 39.33], [0.65, 5.4, 39.33], [4.82, 1.24, 39.33], [0.65, 2.63, 39.33], [3.43, 2.63, 39.33], [1.91, 4.03, 37.28], [4.9, 1.22, 37.26], [2.05, 3.96, 35.37], [3.71, 5.03, 35.3], [0.94, 0.0, 35.01], [4.82, 1.17, 35.21], [0.45, 2.83, 35.03], [3.14, 2.32, 35.37], [4.52, 1.21, 33.33]], "relaxed_positions_A": [[0.0, 2.79, 6.99], [4.01, 1.35, 7.07], [1.57, 4.21, 7.07], [0.0, 5.56, 8.57], [2.78, 2.78, 8.6], [1.44, 1.43, 10.13], [4.13, 4.12, 10.13], [2.78, 5.55, 11.3], [0.0, 2.77, 11.3], [1.34, 4.22, 12.5], [4.22, 1.34, 12.5], [2.78, 2.78, 14.02], [5.56, 5.56, 14.02], [4.22, 4.22, 15.54], [1.34, 1.34, 15.54], [5.56, 2.78, 16.73], [2.78, 5.56, 16.73], [4.12, 1.44, 17.93], [1.44, 4.12, 17.93], [5.56, 5.56, 19.45], [2.78, 2.78, 19.45], [1.44, 1.44, 20.97], [4.12, 4.12, 20.97], [2.78, 5.56, 22.16], [5.56, 2.78, 22.16], [1.34, 4.22, 23.36], [4.22, 1.34, 23.36], [2.78, 2.78, 24.88], [5.56, 5.56, 24.88], [4.22, 4.22, 26.4], [1.34, 1.34, 26.4], [5.57, 2.78, 27.59], [2.78, 5.56, 27.59], [4.14, 1.43, 28.78], [1.41, 4.15, 28.79], [5.55, 5.57, 30.39], [2.78, 2.79, 30.27], [1.57, 1.4, 31.84], [3.93, 4.23, 31.86], [5.49, 2.77, 31.98], [2.12, 4.08, 53.37], [2.04, 3.99, 51.55], [3.18, 0.12, 51.34], [0.33, 5.13, 51.48], [4.82, 1.2, 51.22], [0.87, 2.3, 51.53], [3.72, 2.81, 51.44], [2.02, 3.96, 49.34], [4.88, 1.22, 49.3], [2.05, 3.97, 47.3], [3.44, 5.36, 47.3], [0.66, 5.36, 47.3], [4.83, 1.19, 47.3], [0.66, 2.58, 47.3], [3.44, 2.58, 47.3], [2.05, 3.97, 45.28], [4.83, 1.19, 45.28], [2.05, 3.97, 43.25], [3.44, 5.36, 43.25], [0.66, 5.36, 43.25], [4.83, 1.19, 43.25], [0.66, 2.58, 43.25], [3.44, 2.58, 43.25], [2.05, 3.97, 41.23], [4.83, 1.19, 41.23], [2.05, 3.97, 39.2], [3.44, 5.36, 39.2], [0.66, 5.36, 39.2], [4.83, 1.19, 39.2], [0.66, 2.58, 39.2], [3.44, 2.58, 39.2], [1.94, 4.01, 37.18], [4.92, 1.16, 37.19], [2.08, 3.9, 35.23], [3.74, 4.97, 35.29], [0.96, -0.04, 34.96], [4.83, 1.12, 35.12], [0.45, 2.79, 35.06], [3.15, 2.25, 35.37], [4.48, 1.21, 33.28]], "largest_force_eV_per_A": 0.041}, "notes_on_the_results": {"known_limit": "Our DFT code often warns that a k-mesh, which is shifted off Γ, lacks the crystal's symmetry. For 107 bulk crystals with that warning, the HSE06 gaps were within 0.1 eV of VASP's. Its effect on the slabs is untested. ", "warnings": ["Cu₂CdSnS₄'s bare levels, and so the dipole, are those of its partly filled plane, and may be far from a real surface's. So may the line-up, where the crystals hardly bond.", "In the slab of ScF₃, the elements' potentials have shifted from the bulk's by amounts that differ by 0.57 eV, and their mean places its edges.", "ScF₃'s bare levels, and so the dipole, are those of its partly filled plane, and may be far from a real surface's. So may the line-up, where the crystals hardly bond."]}, "run_times": ["structure search with the learned potential PET-MAD and D3 (80 atoms): 180 s on 16 vCPUs (AMD EPYC).", "r²SCAN+rVV10 potentials and edges of a bulk crystal in our DFT code, 2 runs (4 to 8 atoms): 5 to 6 s each on 16 vCPUs (AMD EPYC).", "HSE06 band edges of a bulk crystal in our DFT code, 2 runs (4 to 8 atoms): 5 to 10 s each on 16 vCPUs (AMD EPYC).", "r²SCAN+rVV10 relaxation of a slab in our DFT code, 3 runs (40 to 80 atoms): 88 to 1,431 s each on 16 vCPUs (Intel Xeon).", "r²SCAN+rVV10 single point of a slab in our DFT code, 3 runs (40 to 80 atoms): 24 to 120 s each on 16 vCPUs (AMD EPYC, Intel Xeon)."]}